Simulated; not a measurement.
{"material": "R-3c NdAlO₃(0001) on P6₃/mmc MoS₂(0001)", "family": "junctions of semiconductors and insulators", "design": {"substrate": "MoS2", "film": "NdAlO3", "fit": 1}, "method": "One abrupt interface between two stoichiometric slabs in vacuum, at 0 K, with the film strained to the substrate. Indices are on the axes of each space group's standard setting. Each crystal was relaxed beforehand in r²SCAN+rVV10 in VASP. The learned potential PET-MAD ranked its faces and endings, and with D3 chose the arrangement, and but for magnetic metals and some other magnets set the film's thinning and inner displacements and each slab's far face, which DFT holds as they are. r²SCAN+rVV10 in our DFT code (PAW, 480 eV, dipole correction) relaxed up to 6 Å on each side of the interface, and the same atoms of each slab alone, for up to three pairs of endings. The values are those of the pair with the highest work of separation less the cost of its two cuts, which is the potential's less what the bare slabs gain in DFT. Band edges are those of the unstrained bulk crystals in HSE06, plus any spin–orbit shift from r²SCAN in VASP, lined up by the atoms' potentials in each slab's middle, and followed to the interface along any field there.", "check_against_measurements": {"summary": "The valence offsets were compared with published measurements on 103 pairs, whatever face was measured, and the conduction offsets on 40, many of them derived from measured gaps. They were 0.91 and 0.93 eV off (root mean square). Half of the valence offsets were within 0.38 eV, but 19 missed by over 1 eV, and the worst by 3.9 eV. Sorted afterwards, those with a face that is said to be made neutral by a partly filled plane, or with a warning of a field, did no better than predicting no change, and those with a gap of over 6 eV were about 1.2 eV off. The work and the dipole are unchecked. About a fifth of the library was added after this comparison: most of its magnets, ordered alloys and semimetals, every crystal of over 24 atoms, and those with Pr, Nd or a noble gas.", "properties": {"valence offset": {"bar": "missed, with a mean error in a change of 0.92 eV, against a bar of 0.35 and 1.76 for predicting no change", "least_change_taken_as_resolved": "0.95 eV"}, "conduction offset": {"bar": "missed, with a mean error in a change of 0.70 eV, against a bar of 0.35 and 1.42 for predicting no change", "least_change_taken_as_resolved": "0.95 eV"}}}, "warnings": ["The 4f electrons of Nd are held in the core, as for a trivalent atom, by pslibrary's PAW files with an added f projector that was set by agreement with VASP.", "In real NdAlO₃, 4f levels can lie inside this gap, which may then be narrower by half an eV or more, and neither code has them.", "Nothing tests how far the two crystals would react in time, or whether this interface could be grown. Other faces, endings or oxygen contents can give very different values."], "caution": "Some of these results are doubtful; see the notes after them.", "substrate": {"formula": "MoS2", "space_group": "P6_3/mmc", "lattice_lengths_A": [3.175, 3.175, 12.402], "face": "(0001)", "cells_in_the_ending": 1, "outer_planes_before_relaxing": "S, Mo at 1.6 Å", "on_the_relaxed_bare_face": "each element's outermost atom lies at a depth of 0.0 Å for S and 1.6 Å for Mo", "hse06_gap_eV": 1.45, "r2scan_rvv10_gap_without_spin_orbit_coupling_eV": 1.01, "spin_orbit_coupling_included": true, "bare_ionisation_energy_eV": 5.73, "bare_electron_affinity_eV": 4.29}, "film": {"formula": "NdAlO3", "space_group": "R-3c", "lattice_lengths_A": [5.316, 5.316, 12.875], "face": "(0001)", "cells_in_the_ending": 2, "outer_planes_before_relaxing": "NdO₃, Al₂ at 1.1 Å, Nd₂O₆ at 2.1 Å", "on_the_relaxed_bare_face": "each element's outermost atom lies at a depth of 0.0 Å for O, 0.3 Å for Nd and 1.3 Å for Al", "note": "The lattice lengths are the unstrained crystal's, and the bare levels the strained film's.", "hse06_gap_eV": 5.68, "r2scan_rvv10_gap_without_spin_orbit_coupling_eV": 4.71, "spin_orbit_coupling_included": true, "bare_ionisation_energy_eV": 7.69, "bare_electron_affinity_eV": 2.01}, "fit": "2 cells of NdAlO₃(0001) on 6 of MoS₂(0001), with [2-1-10] along [1-100], in 52.4 Å² and 162 atoms; the film is strained by +3.4% and +3.4% in the plane and −1.5% along its normal", "values": {"valence_offset_eV": -1.81, "conduction_offset_eV": 2.42, "work_of_separation_J_per_m2": 0.4, "shortest_distance_across_A": 2.92, "interface_dipole_eV": 0.15, "alignment": "straddling (type I), with the lower conduction edge in MoS₂ and the higher valence edge in MoS₂"}, "standard_errors": {}, "definitions": {"valence_offset_eV": "The film's valence edge less the substrate's.", "conduction_offset_eV": "The film's conduction edge less the substrate's.", "work_of_separation_J_per_m2": "The energy to part the interface into two relaxed slabs, with the film still strained.", "shortest_distance_across_A": "The shortest distance between an atom of the substrate and one of the film.", "interface_dipole_eV": "How far joining raises the film's levels against the substrate's, from where a common vacuum level puts them."}, "search": ["the learned potential PET-MAD, with D3's dispersion, relaxed 32 placings, and has a work of separation of 0.48 J/m² for this one", "MoS₂ ends, before relaxing and in one cell of its face, in S, Mo at 1.6 Å", "NdAlO₃(0001) is made neutral by a partly filled outer plane, and ends, before relaxing and in 2 cells of its face, in NdO₃, Al₂ at 1.1 Å, Nd₂O₆ at 2.1 Å", "the potential has no spin, and was given La in place of Nd"], "other_endings": [], "bonding": "shortest distance across 2.92 Å (O–S, the film's atom first); contacts within 1.17 times their covalent radii and 0.7 Å of both atoms' shortest: Nd–S 5.7 per nm² at 3.20–3.25 Å", "structure": {"cell_A": [[0.0, 5.499, 0.0], [-9.524, 0.0, 0.0], [0.0, 0.0, 57.6]], "symbols": "S Mo S S Mo S S Mo S S Mo S S Mo S S Mo S S Mo S S Mo S S Mo S S Mo S S Mo S S Mo S S Mo S S Mo S S Mo S S Mo S S Mo S S Mo S S Mo S S Mo S S Mo S S Mo S S Mo S S Mo S Nd O O O Al Al Nd O O O Nd O O O Al Al Nd O O O Nd O O O Al Al Nd O O O Nd O O O Al Al Nd O O O Nd O O O Al Al Nd O O O Nd O O O Al Al Nd O O O Nd O O O Al Al Nd O O O Nd O O O Al Al Nd O O O Nd O O O Al Al O O Nd O", "substrate_atoms": 72, "positions_from_the_learned_potential_A": [[-4.76, 0.92, 6.9], [-6.35, 1.83, 8.45], [-4.76, 0.92, 10.01], [-6.35, 1.83, 13.06], [-4.76, 0.92, 14.61], [-6.35, 1.83, 16.17], [-4.76, 0.92, 19.26], [-6.35, 1.83, 20.81], [-4.76, 0.92, 22.37], [-6.35, 1.82, 25.37], [-4.77, 0.91, 26.93], [-6.35, 1.82, 28.49], [-6.35, 3.67, 6.9], [-7.94, 4.58, 8.45], [-6.35, 3.67, 10.01], [-7.94, 4.58, 13.06], [-6.35, 3.67, 14.61], [-7.94, 4.58, 16.17], [-6.35, 3.67, 19.26], [-7.94, 4.58, 20.81], [-6.35, 3.67, 22.37], [-7.94, 4.58, 25.38], [-6.35, 3.65, 26.94], [-7.93, 4.59, 28.48], [-1.59, 0.92, 6.9], [-3.18, 1.83, 8.45], [-1.59, 0.92, 10.01], [-3.17, 1.83, 13.06], [-1.59, 0.92, 14.61], [-3.17, 1.83, 16.17], [-1.59, 0.92, 19.26], [-3.17, 1.83, 20.81], [-1.59, 0.92, 22.37], [-3.18, 1.83, 25.38], [-1.61, 0.92, 26.94], [-3.2, 1.82, 28.5], [-3.18, 3.67, 6.9], [-4.76, 4.58, 8.45], [-3.18, 3.67, 10.01], [-4.76, 4.58, 13.06], [-3.17, 3.67, 14.61], [-4.76, 4.58, 16.17], [-3.17, 3.67, 19.26], [-4.76, 4.58, 20.81], [-3.17, 3.67, 22.37], [-4.77, 4.57, 25.38], [-3.19, 3.65, 26.94], [-4.78, 4.57, 28.5], [-7.94, 0.92, 6.9], [-0.0, 1.83, 8.45], [-7.94, 0.92, 10.01], [-0.0, 1.83, 13.06], [-7.94, 0.92, 14.61], [-0.0, 1.83, 16.17], [-7.94, 0.92, 19.26], [-0.0, 1.83, 20.81], [-7.94, 0.92, 22.37], [-0.01, 1.83, 25.38], [-7.93, 0.92, 26.93], [-0.0, 1.83, 28.48], [-0.0, 3.67, 6.9], [-1.59, 4.58, 8.45], [-0.0, 3.67, 10.01], [-1.59, 4.58, 13.06], [-0.0, 3.67, 14.61], [-1.59, 4.58, 16.17], [-0.0, 3.67, 19.26], [-1.59, 4.58, 20.81], [-0.0, 3.67, 22.37], [-1.6, 4.58, 25.39], [-0.01, 3.67, 26.93], [-1.61, 4.58, 28.49], [-4.86, 0.54, 50.43], [-2.75, 1.64, 50.18], [-4.67, 3.74, 50.32], [-7.09, 0.85, 50.7], [-7.86, 0.75, 49.19], [-3.28, 3.17, 49.33], [-1.64, 0.73, 48.35], [-6.32, 0.45, 48.25], [-3.74, 5.03, 48.3], [-4.26, 2.25, 48.11], [-6.3, 3.46, 48.23], [-1.69, 3.34, 48.36], [-8.5, 2.2, 48.36], [-8.9, 5.01, 48.44], [-4.75, 0.7, 47.17], [-0.02, 3.5, 47.41], [-8.0, 0.73, 46.1], [-3.18, 0.93, 46.11], [-5.81, 1.93, 46.11], [-5.35, 4.68, 46.16], [-3.11, 3.51, 46.16], [-7.92, 3.71, 46.22], [-0.93, 4.78, 46.2], [-0.64, 2.02, 46.21], [-1.6, 0.75, 45.1], [-6.35, 3.47, 45.08], [-4.77, 0.75, 44.0], [-0.02, 0.5, 44.0], [-6.98, 5.01, 44.01], [-7.3, 2.23, 44.0], [-0.01, 3.5, 44.0], [-4.78, 3.25, 44.0], [-2.22, 2.26, 44.01], [-2.54, 4.98, 44.0], [-7.94, 0.74, 42.95], [-3.18, 3.49, 42.95], [-1.59, 0.73, 41.89], [-6.33, 0.98, 41.89], [-8.9, 1.97, 41.88], [-8.58, 4.75, 41.89], [-6.35, 3.48, 41.89], [-1.57, 3.72, 41.89], [-4.13, 4.72, 41.88], [-3.81, 2.0, 41.89], [-4.76, 0.74, 40.83], [-0.0, 3.49, 40.83], [-7.95, 0.75, 39.77], [-3.2, 0.5, 39.77], [-0.63, 5.01, 39.78], [-0.95, 2.23, 39.77], [-3.19, 3.5, 39.77], [-7.96, 3.25, 39.77], [-5.39, 2.26, 39.78], [-5.71, 4.98, 39.77], [-1.59, 0.74, 38.72], [-6.35, 3.49, 38.72], [-4.76, 0.73, 37.66], [-9.5, 0.98, 37.66], [-2.55, 1.97, 37.66], [-2.23, 4.75, 37.66], [-9.52, 3.48, 37.66], [-4.74, 3.72, 37.66], [-7.31, 4.72, 37.66], [-6.99, 2.0, 37.66], [-7.95, 0.76, 36.55], [-3.17, 3.47, 36.55], [-1.65, 0.71, 35.5], [-6.36, 0.49, 35.45], [-3.84, 4.91, 35.45], [-4.12, 2.17, 35.49], [-6.3, 3.5, 35.56], [-1.58, 3.28, 35.56], [-8.47, 2.31, 35.55], [-8.97, 5.05, 35.53], [-4.75, 0.71, 34.26], [-0.01, 3.54, 34.49], [-7.98, 0.8, 33.32], [-3.09, 0.9, 33.33], [-5.75, 2.05, 33.37], [-5.39, 4.72, 33.13], [-3.14, 3.46, 33.32], [-7.95, 3.85, 33.45], [-1.08, 4.71, 33.39], [-0.51, 1.99, 33.56], [-1.48, 1.0, 32.37], [-6.46, 3.44, 32.51], [-0.05, 0.45, 31.41], [-7.32, 2.9, 31.13], [-9.5, 3.6, 31.15], [-2.02, 2.52, 31.5]], "relaxed_positions_A": [[-4.76, 0.92, 6.9], [-6.35, 1.83, 8.45], [-4.76, 0.92, 10.01], [-6.35, 1.83, 13.06], [-4.76, 0.92, 14.61], [-6.35, 1.83, 16.17], [-4.76, 0.92, 19.26], [-6.35, 1.83, 20.81], [-4.76, 0.92, 22.37], [-6.35, 1.83, 25.48], [-4.76, 0.91, 27.03], [-6.34, 1.82, 28.6], [-6.35, 3.67, 6.9], [-7.94, 4.58, 8.45], [-6.35, 3.67, 10.01], [-7.94, 4.58, 13.06], [-6.35, 3.67, 14.61], [-7.94, 4.58, 16.17], [-6.35, 3.67, 19.26], [-7.94, 4.58, 20.81], [-6.35, 3.67, 22.37], [-7.93, 4.58, 25.5], [-6.35, 3.65, 27.05], [-7.92, 4.59, 28.6], [-1.59, 0.92, 6.9], [-3.18, 1.83, 8.45], [-1.59, 0.92, 10.01], [-3.17, 1.83, 13.06], [-1.59, 0.92, 14.61], [-3.17, 1.83, 16.17], [-1.59, 0.92, 19.26], [-3.17, 1.83, 20.81], [-1.59, 0.92, 22.37], [-3.17, 1.83, 25.49], [-1.59, 0.92, 27.05], [-3.19, 1.82, 28.61], [-3.18, 3.67, 6.9], [-4.76, 4.58, 8.45], [-3.18, 3.67, 10.01], [-4.76, 4.58, 13.06], [-3.17, 3.67, 14.61], [-4.76, 4.58, 16.17], [-3.17, 3.67, 19.26], [-4.76, 4.58, 20.81], [-3.17, 3.67, 22.37], [-4.76, 4.57, 25.49], [-3.18, 3.65, 27.05], [-4.77, 4.58, 28.61], [-7.94, 0.92, 6.9], [-0.0, 1.83, 8.45], [-7.94, 0.92, 10.01], [0.0, 1.83, 13.06], [-7.94, 0.92, 14.61], [0.0, 1.83, 16.17], [-7.94, 0.92, 19.26], [0.0, 1.83, 20.81], [-7.94, 0.92, 22.37], [-0.0, 1.84, 25.49], [-7.93, 0.93, 27.05], [0.0, 1.84, 28.6], [-0.0, 3.67, 6.9], [-1.59, 4.58, 8.45], [-0.0, 3.67, 10.01], [-1.59, 4.58, 13.06], [0.0, 3.67, 14.61], [-1.59, 4.58, 16.17], [0.0, 3.67, 19.26], [-1.59, 4.58, 20.81], [0.0, 3.67, 22.37], [-1.59, 4.58, 25.5], [-0.0, 3.67, 27.05], [-1.6, 4.59, 28.6], [-4.86, 0.54, 50.3], [-2.75, 1.64, 50.05], [-4.67, 3.74, 50.19], [-7.09, 0.86, 50.57], [-7.86, 0.76, 49.06], [-3.28, 3.17, 49.2], [-1.64, 0.74, 48.22], [-6.32, 0.46, 48.12], [-3.74, 5.04, 48.16], [-4.25, 2.25, 47.98], [-6.3, 3.47, 48.1], [-1.69, 3.35, 48.23], [-8.5, 2.2, 48.23], [-8.9, 5.01, 48.31], [-4.75, 0.71, 47.04], [-0.02, 3.51, 47.28], [-8.0, 0.73, 45.97], [-3.18, 0.94, 45.98], [-5.81, 1.93, 45.98], [-5.35, 4.69, 46.03], [-3.11, 3.51, 46.03], [-7.92, 3.71, 46.09], [-0.93, 4.78, 46.07], [-0.64, 2.03, 46.08], [-1.6, 0.75, 44.97], [-6.35, 3.47, 44.95], [-4.77, 0.75, 43.87], [-0.02, 0.51, 43.87], [-6.98, 5.01, 43.88], [-7.3, 2.23, 43.87], [-0.01, 3.5, 43.87], [-4.78, 3.26, 43.87], [-2.22, 2.26, 43.88], [-2.54, 4.98, 43.87], [-7.94, 0.75, 42.81], [-3.18, 3.5, 42.81], [-1.59, 0.74, 41.76], [-6.33, 0.98, 41.76], [-8.89, 1.98, 41.75], [-8.58, 4.76, 41.76], [-6.35, 3.49, 41.76], [-1.57, 3.73, 41.76], [-4.13, 4.73, 41.75], [-3.81, 2.01, 41.76], [-4.76, 0.74, 40.7], [-0.0, 3.49, 40.7], [-7.95, 0.75, 39.64], [-3.2, 0.51, 39.64], [-0.63, 5.01, 39.65], [-0.95, 2.23, 39.64], [-3.18, 3.5, 39.64], [-7.96, 3.26, 39.64], [-5.39, 2.26, 39.65], [-5.71, 4.98, 39.64], [-1.59, 0.75, 38.58], [-6.35, 3.5, 38.58], [-4.76, 0.74, 37.53], [-9.5, 0.98, 37.53], [-2.55, 1.98, 37.52], [-2.23, 4.76, 37.53], [-9.52, 3.49, 37.53], [-4.74, 3.73, 37.53], [-7.31, 4.73, 37.52], [-6.99, 2.01, 37.53], [-7.95, 0.75, 36.45], [-3.17, 3.47, 36.46], [-1.66, 0.72, 35.42], [-6.35, 0.42, 35.35], [-3.8, 4.95, 35.36], [-4.18, 2.21, 35.4], [-6.29, 3.5, 35.49], [-1.58, 3.22, 35.44], [-8.42, 2.34, 35.43], [-9.04, 5.06, 35.43], [-4.75, 0.7, 34.2], [-0.01, 3.56, 34.41], [-7.96, 0.84, 33.26], [-3.07, 0.98, 33.31], [-5.81, 2.02, 33.34], [-5.32, 4.66, 33.06], [-3.15, 3.43, 33.3], [-7.95, 3.96, 33.35], [-1.14, 4.71, 33.31], [-0.45, 2.01, 33.44], [-1.47, 1.0, 32.3], [-6.46, 3.42, 32.45], [-0.04, 0.42, 31.36], [-7.38, 2.75, 31.16], [-9.52, 3.62, 31.25], [-2.02, 2.52, 31.43]], "largest_force_eV_per_A": 0.066}, "notes_on_the_results": {"warnings": ["In the slab of NdAlO₃, the elements' potentials have shifted from the bulk's by amounts that differ by 0.43 eV, and their mean places its edges.", "NdAlO₃'s bare levels, and so the dipole, are those of its partly filled plane, and may be far from a real surface's. So may the line-up, where the crystals hardly bond."]}, "run_times": ["structure search with the learned potential PET-MAD and D3 (162 atoms): 462 s on 16 vCPUs (AMD EPYC).", "r²SCAN+rVV10 potentials and edges of a bulk crystal in our DFT code, 2 runs (6 to 10 atoms): 5 s each on 16 vCPUs (AMD EPYC, Intel Xeon).", "HSE06 band edges of a bulk crystal in our DFT code (6 atoms): 6 s on 16 vCPUs (AMD EPYC).", "HSE06 band edges of a bulk crystal in our DFT code (10 atoms): 22 s on 16 vCPUs (AMD EPYC).", "r²SCAN+rVV10 relaxation of a slab in our DFT code, 3 runs (72 to 162 atoms): 53 to 1,100 s each on 16 vCPUs (AMD EPYC).", "r²SCAN+rVV10 single point of a slab in our DFT code, 3 runs (72 to 162 atoms): 31 to 154 s each on 16 vCPUs (AMD EPYC)."]}